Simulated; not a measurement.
{"material": "R-3m GeSb₂Te₄(0001) on I4/mmm BaO₂(001)", "family": "junctions of semiconductors and insulators", "design": {"substrate": "BaO2", "film": "GeSb2Te4", "fit": 1}, "method": "One abrupt interface between two stoichiometric slabs in vacuum, at 0 K, with the film strained to the substrate. Indices are on the axes of each space group's standard setting. Each crystal was relaxed beforehand in r²SCAN+rVV10 in VASP. The learned potential PET-MAD ranked its faces and endings, and with D3 chose the arrangement, and but for magnetic metals and some other magnets set the film's thinning and inner displacements and each slab's far face, which DFT holds as they are. r²SCAN+rVV10 in our DFT code (PAW, 480 eV, dipole correction) relaxed up to 6 Å on each side of the interface, and the same atoms of each slab alone, for up to three pairs of endings. The values are those of the pair with the highest work of separation less the cost of its two cuts, which is the potential's less what the bare slabs gain in DFT. Band edges are those of the unstrained bulk crystals in HSE06, plus any spin–orbit shift, lined up by the atoms' potentials in each slab's middle, and followed to the interface along any field there. The spin–orbit shifts of GeSb₂Te₄ are HSE06's own, on that build. They're how far the whole zone's edges move, against the mean potential, when the coupling is turned on. The spin–orbit shifts of BaO₂ are from r²SCAN in VASP.", "check_against_measurements": {"summary": "The valence offsets were compared with published measurements on 103 pairs, whatever face was measured, and the conduction offsets on 40, many of them derived from measured gaps. They were 0.91 and 0.93 eV off (root mean square). Half of the valence offsets were within 0.38 eV, but 19 missed by over 1 eV, and the worst by 3.9 eV. Sorted afterwards, those with a face that is said to be made neutral by a partly filled plane, or with a warning of a field, did no better than predicting no change, and those with a gap of over 6 eV were about 1.2 eV off. The work and the dipole are unchecked. About a fifth of the library was added after this comparison: most of its magnets, ordered alloys and semimetals, every crystal of over 24 atoms, and those with Pr, Nd or a noble gas.", "properties": {"valence offset": {"bar": "missed, with a mean error in a change of 0.92 eV, against a bar of 0.35 and 1.76 for predicting no change", "least_change_taken_as_resolved": "0.95 eV"}, "conduction offset": {"bar": "missed, with a mean error in a change of 0.70 eV, against a bar of 0.35 and 1.42 for predicting no change", "least_change_taken_as_resolved": "0.95 eV"}}}, "known_limit": "Our DFT code often warns that a k-mesh, which is shifted off Γ, lacks the crystal's symmetry. For 107 bulk crystals with that warning, the HSE06 gaps were within 0.1 eV of VASP's. Its effect on the slabs is untested.", "warnings": ["GeSb₂Te₄ is a small ordered cell, which stands for a crystal whose mixed atoms are usually disordered. Its gap and band edges may differ from a random one's by a few tenths of an eV.", "Nothing tests how far the two crystals would react in time, or whether this interface could be grown. Other faces, endings or oxygen contents can give very different values."], "caution": "Some of these results are doubtful; see the notes after them.", "substrate": {"formula": "BaO2", "space_group": "I4/mmm", "lattice_lengths_A": [3.79, 3.79, 6.813], "face": "(001)", "cells_in_the_ending": 1, "outer_planes_before_relaxing": "O, Ba at 0.7 Å, O at 1.5 Å", "on_the_relaxed_bare_face": "each element's outermost atom lies at a depth of 0.0 Å for O and 0.8 Å for Ba", "hse06_gap_eV": 3.86, "r2scan_rvv10_gap_without_spin_orbit_coupling_eV": 2.68, "spin_orbit_coupling_included": true, "bare_ionisation_energy_eV": 5.54, "bare_electron_affinity_eV": 1.68}, "film": {"formula": "GeSb2Te4", "space_group": "R-3m", "lattice_lengths_A": [4.26, 4.26, 41.25], "face": "(0001)", "cells_in_the_ending": 1, "outer_planes_before_relaxing": "Te, Sb at 1.7 Å", "on_the_relaxed_bare_face": "each element's outermost atom lies at a depth of 0.0 Å for Te, 1.7 Å for Sb and 5.3 Å for Ge", "note": "The lattice lengths are the unstrained crystal's, and the bare levels the strained film's.", "hse06_gap_eV": 0.12, "r2scan_rvv10_gap_without_spin_orbit_coupling_eV": 0.31, "spin_orbit_coupling_included": true, "bare_ionisation_energy_eV": 4.66, "bare_electron_affinity_eV": 4.54}, "fit": "7 cells of GeSb₂Te₄(0001) on 8 of BaO₂(001), with [10-10] along [100], in 114.9 Å² and 242 atoms; the film is strained by +2.7% and +1.7% in the plane and −2.5% along its normal", "values": {"valence_offset_eV": 0.99, "conduction_offset_eV": -2.75, "work_of_separation_J_per_m2": 0.34, "shortest_distance_across_A": 3.4, "interface_dipole_eV": 0.11, "alignment": "straddling (type I), with the lower conduction edge in GeSb₂Te₄ and the higher valence edge in GeSb₂Te₄"}, "standard_errors": {}, "definitions": {"valence_offset_eV": "The film's valence edge less the substrate's.", "conduction_offset_eV": "The film's conduction edge less the substrate's.", "work_of_separation_J_per_m2": "The energy to part the interface into two relaxed slabs, with the film still strained.", "shortest_distance_across_A": "The shortest distance between an atom of the substrate and one of the film.", "interface_dipole_eV": "How far joining raises the film's levels against the substrate's, from where a common vacuum level puts them."}, "search": ["the learned potential PET-MAD, with D3's dispersion, relaxed 32 placings, and has a work of separation of 0.35 J/m² for this one", "BaO₂ ends, before relaxing and in one cell of its face, in O, Ba at 0.7 Å, O at 1.5 Å", "GeSb₂Te₄ ends, before relaxing and in one cell of its face, in Te, Sb at 1.7 Å"], "other_endings": [], "bonding": "shortest distance across 3.40 Å (Te–O, the film's atom first); contacts within 1.17 times their covalent radii and 0.7 Å of both atoms' shortest: Te–Ba 6.1 per nm² at 3.64–3.92 Å", "structure": {"cell_A": [[-7.581, 0.0, 0.0], [-3.79, -15.161, 0.0], [0.0, 0.0, 60.48]], "symbols": "O Ba O O Ba O O Ba O O Ba O O Ba O O Ba O O Ba O O Ba O O Ba O O Ba O O Ba O O Ba O O Ba O O Ba O O Ba O O Ba O O Ba O O Ba O O Ba O O Ba O O Ba O O Ba O O Ba O O Ba O O Ba O O Ba O O Ba O O Ba O O Ba O O Ba O O Ba O O Ba O O Ba O O Ba O O Ba O O Ba O O Ba O O Ba O O Ba O O Ba O O Ba O O Ba O O Ba O O Ba O O Ba O O Ba O O Ba O O Ba O Te Sb Te Ge Te Sb Te Te Sb Te Ge Te Sb Te Te Sb Te Ge Te Sb Te Te Sb Te Ge Te Sb Te Te Sb Te Ge Te Sb Te Te Sb Te Ge Te Sb Te Te Sb Te Ge Te Sb Te Te Sb Te Ge Te Sb Te Te Sb Te Ge Te Sb Te Te Sb Te Ge Te Sb Te Te Sb Te Ge Te Sb Te Te Sb Te Ge Te Sb Te Te Sb Te Ge Te Sb Te Te Sb Te Ge Te Sb Te", "substrate_atoms": 144, "positions_from_the_learned_potential_A": [[-3.79, -7.59, 7.6], [-5.69, -9.49, 8.36], [-7.59, -11.38, 9.1], [-5.69, -9.47, 11.0], [-7.58, -11.38, 11.74], [-5.69, -9.48, 12.48], [-3.79, -7.58, 14.4], [-5.69, -9.48, 15.14], [-7.58, -11.37, 15.89], [-5.69, -9.48, 17.8], [-7.58, -11.37, 18.55], [-5.69, -9.48, 19.29], [-3.79, -7.58, 21.21], [-5.68, -9.48, 21.96], [-7.58, -11.37, 22.69], [-5.68, -9.47, 24.58], [-7.58, -11.37, 25.34], [-5.69, -9.47, 26.07], [-3.79, -3.8, 7.6], [-5.69, -5.7, 8.36], [-7.59, -7.59, 9.1], [-5.69, -5.68, 11.0], [-7.58, -7.59, 11.74], [-5.69, -5.69, 12.48], [-3.79, -3.79, 14.4], [-5.69, -5.69, 15.14], [-7.58, -7.58, 15.89], [-5.69, -5.69, 17.8], [-7.58, -7.58, 18.55], [-5.69, -5.69, 19.29], [-3.79, -3.79, 21.21], [-5.68, -5.69, 21.96], [-7.58, -7.58, 22.69], [-5.68, -5.68, 24.58], [-7.58, -7.58, 25.34], [-5.68, -5.68, 26.06], [-3.79, -0.01, 7.6], [-5.69, -1.91, 8.36], [-7.59, -3.8, 9.1], [-5.69, -1.89, 11.0], [-7.58, -3.8, 11.74], [-5.69, -1.9, 12.48], [-3.79, -0.0, 14.4], [-5.69, -1.9, 15.14], [-7.58, -3.79, 15.89], [-5.69, -1.9, 17.8], [-7.58, -3.79, 18.55], [-5.69, -1.9, 19.29], [-3.79, -0.0, 21.21], [-5.69, -1.9, 21.96], [-7.58, -3.79, 22.69], [-5.69, -1.89, 24.58], [-7.58, -3.79, 25.36], [-5.68, -1.89, 26.06], [-7.58, -7.59, 7.6], [-9.48, -9.49, 8.36], [-3.8, -11.38, 9.1], [-9.48, -9.47, 11.0], [-3.79, -11.38, 11.74], [-9.48, -9.48, 12.48], [-7.58, -7.58, 14.4], [-9.48, -9.48, 15.14], [-3.79, -11.37, 15.89], [-9.48, -9.48, 17.8], [-3.79, -11.37, 18.55], [-9.48, -9.48, 19.29], [-7.58, -7.58, 21.21], [-9.48, -9.48, 21.96], [-3.79, -11.37, 22.69], [-9.48, -9.47, 24.58], [-3.79, -11.37, 25.38], [-9.47, -9.47, 26.07], [-7.58, -3.8, 7.6], [-1.9, -5.7, 8.36], [-3.8, -7.59, 9.1], [-1.9, -5.68, 11.0], [-3.79, -7.59, 11.74], [-1.9, -5.69, 12.48], [-7.58, -3.79, 14.4], [-1.9, -5.69, 15.14], [-3.79, -7.58, 15.89], [-1.9, -5.69, 17.8], [-3.79, -7.58, 18.55], [-1.9, -5.69, 19.29], [-7.58, -3.79, 21.21], [-1.9, -5.69, 21.96], [-3.79, -7.58, 22.69], [-1.9, -5.68, 24.58], [-3.79, -7.58, 25.37], [-1.89, -5.68, 26.06], [-0.0, -0.01, 7.6], [-1.9, -1.91, 8.36], [-3.8, -3.8, 9.1], [-1.9, -1.89, 11.0], [-3.79, -3.8, 11.74], [-1.9, -1.9, 12.48], [-0.0, -0.0, 14.4], [-1.9, -1.9, 15.14], [-3.79, -3.79, 15.89], [-1.9, -1.9, 17.8], [-3.79, -3.79, 18.55], [-1.9, -1.9, 19.29], [-0.0, -0.0, 21.21], [-1.9, -1.9, 21.96], [-3.79, -3.79, 22.69], [-1.89, -1.89, 24.58], [-3.79, -3.79, 25.36], [-1.89, -1.89, 26.06], [-3.79, -11.38, 7.6], [-5.69, -13.28, 8.36], [-3.8, -0.01, 9.1], [-5.69, -13.26, 11.0], [-3.79, -0.01, 11.74], [-5.69, -13.27, 12.48], [-3.79, -11.37, 14.4], [-5.69, -13.27, 15.14], [-7.58, -15.16, 15.89], [-5.69, -13.27, 17.8], [-3.79, 0.0, 18.55], [-5.69, -13.27, 19.29], [-3.79, -11.37, 21.21], [-5.69, -13.27, 21.97], [-7.58, -15.16, 22.69], [-5.68, -13.26, 24.58], [-3.79, -0.0, 25.34], [-5.68, -13.26, 26.07], [-7.58, -11.38, 7.6], [-9.48, -13.28, 8.36], [-0.01, -0.01, 9.1], [-9.48, -13.26, 11.0], [-0.0, -0.01, 11.74], [-9.48, -13.27, 12.48], [-7.58, -11.37, 14.4], [-9.48, -13.27, 15.14], [-11.37, -15.16, 15.89], [-9.48, -13.27, 17.8], [0.0, 0.0, 18.55], [-9.48, -13.27, 19.29], [-7.58, -11.37, 21.21], [-9.48, -13.27, 21.96], [-3.79, -15.16, 22.69], [-9.48, -13.26, 24.58], [-11.37, -15.16, 25.37], [-9.47, -13.26, 26.07], [-8.91, -13.52, 52.88], [-3.85, -0.52, 51.22], [-6.37, -13.52, 49.25], [-8.89, -13.52, 47.62], [-3.83, -0.53, 45.96], [-6.35, -0.52, 44.0], [-8.87, -13.52, 42.34], [-3.84, -0.53, 39.5], [-6.37, -13.52, 37.84], [-8.89, -13.52, 35.88], [-3.83, -0.52, 34.22], [-6.35, -0.52, 32.59], [-8.89, -13.53, 30.62], [-3.8, -0.51, 28.99], [-1.33, -0.53, 52.88], [-7.64, -2.69, 51.22], [-6.37, -0.52, 49.25], [-1.31, -0.52, 47.62], [-7.62, -2.69, 45.96], [-2.56, -2.69, 44.0], [-1.29, -0.53, 42.34], [-7.63, -2.69, 39.5], [-6.37, -0.53, 37.84], [-1.31, -0.53, 35.88], [-7.62, -2.69, 34.22], [-2.54, -2.69, 32.58], [-1.3, -0.5, 30.64], [-7.58, -2.72, 28.98], [-1.33, -4.86, 52.88], [-7.64, -7.02, 51.22], [-6.37, -4.86, 49.25], [-1.31, -4.86, 47.62], [-7.62, -7.02, 45.96], [-2.56, -7.02, 44.0], [-1.29, -4.86, 42.34], [-7.63, -7.03, 39.5], [-6.37, -4.86, 37.84], [-1.31, -4.86, 35.88], [-7.62, -7.02, 34.22], [-2.56, -7.02, 32.59], [-1.3, -4.83, 30.63], [-7.59, -7.04, 29.0], [-5.12, -2.69, 52.88], [-3.85, -4.86, 51.22], [-2.58, -2.69, 49.25], [-5.1, -2.69, 47.62], [-3.83, -4.86, 45.96], [-6.35, -4.85, 44.0], [-5.08, -2.69, 42.34], [-3.84, -4.86, 39.5], [-2.58, -2.69, 37.84], [-5.1, -2.69, 35.88], [-3.83, -4.86, 34.22], [-6.33, -4.86, 32.58], [-5.09, -2.72, 30.63], [-3.79, -4.83, 28.98], [-8.91, -9.19, 52.88], [-7.64, -11.35, 51.22], [-6.37, -9.19, 49.25], [-8.89, -9.19, 47.62], [-7.62, -11.36, 45.96], [-10.14, -11.35, 44.0], [-8.87, -9.19, 42.34], [-7.63, -11.36, 39.5], [-6.37, -9.19, 37.84], [-8.89, -9.19, 35.88], [-7.62, -11.35, 34.22], [-10.15, -11.36, 32.6], [-8.89, -9.18, 30.62], [-7.6, -11.36, 29.0], [-5.12, -7.03, 52.88], [-3.85, -9.19, 51.22], [-2.58, -7.02, 49.25], [-5.1, -7.02, 47.62], [-3.83, -9.19, 45.96], [-6.35, -9.19, 44.0], [-5.08, -7.02, 42.34], [-3.84, -9.19, 39.5], [-2.58, -7.02, 37.84], [-5.1, -7.03, 35.88], [-3.83, -9.19, 34.22], [-6.32, -9.19, 32.57], [-5.09, -7.05, 30.64], [-3.78, -9.18, 28.97], [-5.12, -11.36, 52.88], [-3.85, -13.52, 51.22], [-10.16, -11.35, 49.25], [-5.1, -11.35, 47.62], [-3.83, -13.52, 45.96], [-6.35, -13.52, 44.0], [-5.08, -11.36, 42.34], [-3.84, -13.52, 39.5], [-10.16, -11.36, 37.84], [-5.1, -11.36, 35.88], [-3.83, -13.52, 34.22], [-6.32, -13.52, 32.57], [-5.09, -11.36, 30.65], [-3.78, -13.53, 28.97]], "relaxed_positions_A": [[-3.79, -7.59, 7.6], [-5.69, -9.49, 8.36], [-7.59, -11.38, 9.1], [-5.69, -9.47, 11.0], [-7.58, -11.38, 11.74], [-5.69, -9.48, 12.48], [-3.79, -7.58, 14.4], [-5.69, -9.48, 15.14], [-7.58, -11.37, 15.89], [-5.69, -9.48, 17.8], [-7.58, -11.37, 18.55], [-5.69, -9.48, 19.29], [-3.79, -7.58, 21.21], [-5.68, -9.48, 21.96], [-7.58, -11.37, 22.68], [-5.68, -9.47, 24.61], [-7.58, -11.37, 25.32], [-5.69, -9.48, 26.1], [-3.79, -3.8, 7.6], [-5.69, -5.7, 8.36], [-7.59, -7.59, 9.1], [-5.69, -5.68, 11.0], [-7.58, -7.59, 11.74], [-5.69, -5.69, 12.48], [-3.79, -3.79, 14.4], [-5.69, -5.69, 15.14], [-7.58, -7.58, 15.89], [-5.69, -5.69, 17.8], [-7.58, -7.58, 18.55], [-5.69, -5.69, 19.29], [-3.79, -3.79, 21.21], [-5.68, -5.69, 21.96], [-7.58, -7.58, 22.69], [-5.68, -5.68, 24.61], [-7.58, -7.59, 25.32], [-5.68, -5.69, 26.1], [-3.79, -0.01, 7.6], [-5.69, -1.91, 8.36], [-7.59, -3.8, 9.1], [-5.69, -1.89, 11.0], [-7.58, -3.8, 11.74], [-5.69, -1.9, 12.48], [-3.79, 0.0, 14.4], [-5.69, -1.9, 15.14], [-7.58, -3.79, 15.89], [-5.69, -1.9, 17.8], [-7.58, -3.79, 18.55], [-5.69, -1.9, 19.29], [-3.79, 0.0, 21.21], [-5.69, -1.9, 21.96], [-7.58, -3.79, 22.69], [-5.69, -1.89, 24.61], [-7.58, -3.8, 25.34], [-5.68, -1.9, 26.1], [-7.58, -7.59, 7.6], [-9.48, -9.49, 8.36], [-3.8, -11.38, 9.1], [-9.48, -9.47, 11.0], [-3.79, -11.38, 11.74], [-9.48, -9.48, 12.48], [-7.58, -7.58, 14.4], [-9.48, -9.48, 15.14], [-3.79, -11.37, 15.89], [-9.48, -9.48, 17.8], [-3.79, -11.37, 18.55], [-9.48, -9.48, 19.29], [-7.58, -7.58, 21.21], [-9.48, -9.48, 21.96], [-3.79, -11.37, 22.69], [-9.48, -9.48, 24.61], [-3.79, -11.37, 25.36], [-9.47, -9.47, 26.1], [-7.58, -3.8, 7.6], [-1.9, -5.7, 8.36], [-3.8, -7.59, 9.1], [-1.9, -5.68, 11.0], [-3.79, -7.59, 11.74], [-1.9, -5.69, 12.48], [-7.58, -3.79, 14.4], [-1.9, -5.69, 15.14], [-3.79, -7.58, 15.89], [-1.9, -5.69, 17.8], [-3.79, -7.58, 18.55], [-1.9, -5.69, 19.29], [-7.58, -3.79, 21.21], [-1.9, -5.69, 21.96], [-3.79, -7.58, 22.69], [-1.9, -5.69, 24.61], [-3.79, -7.58, 25.36], [-1.89, -5.68, 26.1], [-0.0, -0.01, 7.6], [-1.9, -1.91, 8.36], [-3.8, -3.8, 9.1], [-1.9, -1.89, 11.0], [-3.79, -3.8, 11.74], [-1.9, -1.9, 12.48], [0.0, 0.0, 14.4], [-1.9, -1.9, 15.14], [-3.79, -3.79, 15.89], [-1.9, -1.9, 17.8], [-3.79, -3.79, 18.55], [-1.9, -1.9, 19.29], [0.0, 0.0, 21.21], [-1.89, -1.9, 21.96], [-3.79, -3.79, 22.69], [-1.89, -1.89, 24.61], [-3.79, -3.78, 25.34], [-1.89, -1.89, 26.1], [-3.79, -11.38, 7.6], [-5.69, -13.28, 8.36], [-3.8, -0.01, 9.1], [-5.69, -13.26, 11.0], [-3.79, -0.01, 11.74], [-5.69, -13.27, 12.48], [-3.79, -11.37, 14.4], [-5.69, -13.27, 15.14], [-7.58, -15.16, 15.89], [-5.69, -13.27, 17.8], [-3.79, 0.0, 18.55], [-5.69, -13.27, 19.29], [-3.79, -11.37, 21.21], [-5.68, -13.27, 21.96], [-7.58, -15.16, 22.69], [-5.68, -13.26, 24.61], [-3.79, 0.01, 25.32], [-5.69, -13.26, 26.1], [-7.58, -11.38, 7.6], [-9.48, -13.28, 8.36], [-0.01, -0.01, 9.1], [-9.48, -13.26, 11.0], [-0.0, -0.01, 11.74], [-9.48, -13.27, 12.48], [-7.58, -11.37, 14.4], [-9.48, -13.27, 15.14], [-11.37, -15.16, 15.89], [-9.48, -13.27, 17.8], [0.0, 0.0, 18.55], [-9.48, -13.27, 19.29], [-7.58, -11.37, 21.21], [-9.48, -13.27, 21.96], [-3.79, -15.16, 22.69], [-9.48, -13.26, 24.61], [-11.37, -15.16, 25.36], [-9.47, -13.27, 26.1], [-8.89, -13.52, 52.86], [-3.83, -0.52, 51.21], [-6.35, -13.52, 49.23], [-8.87, -13.52, 47.61], [-3.81, -0.53, 45.94], [-6.33, -0.52, 43.98], [-8.85, -13.52, 42.32], [-3.82, -0.53, 39.48], [-6.35, -13.52, 37.83], [-8.87, -13.52, 35.86], [-3.81, -0.52, 34.21], [-6.34, -0.52, 32.56], [-8.89, -13.53, 30.57], [-3.81, -0.53, 28.95], [-1.31, -0.53, 52.86], [-7.62, -2.69, 51.21], [-6.35, -0.52, 49.23], [-1.29, -0.52, 47.61], [-7.6, -2.69, 45.94], [-2.54, -2.69, 43.98], [-1.27, -0.52, 42.32], [-7.61, -2.69, 39.48], [-6.35, -0.52, 37.83], [-1.29, -0.53, 35.86], [-7.6, -2.69, 34.21], [-2.54, -2.69, 32.55], [-1.29, -0.5, 30.6], [-7.59, -2.69, 28.93], [-1.31, -4.86, 52.86], [-7.62, -7.02, 51.21], [-6.35, -4.85, 49.23], [-1.29, -4.85, 47.61], [-7.6, -7.02, 45.94], [-2.54, -7.02, 43.98], [-1.27, -4.86, 42.32], [-7.61, -7.02, 39.48], [-6.35, -4.86, 37.83], [-1.29, -4.86, 35.86], [-7.6, -7.02, 34.21], [-2.55, -7.02, 32.56], [-1.3, -4.82, 30.58], [-7.6, -7.02, 28.95], [-5.1, -2.69, 52.86], [-3.83, -4.85, 51.21], [-2.56, -2.69, 49.23], [-5.08, -2.69, 47.61], [-3.81, -4.86, 45.94], [-6.33, -4.85, 43.98], [-5.06, -2.69, 42.32], [-3.82, -4.86, 39.48], [-2.56, -2.69, 37.83], [-5.08, -2.69, 35.86], [-3.81, -4.85, 34.21], [-6.33, -4.86, 32.55], [-5.09, -2.72, 30.58], [-3.8, -4.86, 28.93], [-8.89, -9.19, 52.86], [-7.62, -11.35, 51.21], [-6.35, -9.19, 49.23], [-8.87, -9.19, 47.61], [-7.6, -11.35, 45.94], [-10.12, -11.35, 43.98], [-8.85, -9.19, 42.32], [-7.61, -11.36, 39.48], [-6.35, -9.19, 37.83], [-8.87, -9.19, 35.86], [-7.6, -11.35, 34.21], [-10.13, -11.36, 32.56], [-8.89, -9.17, 30.57], [-7.6, -11.36, 28.96], [-5.1, -7.02, 52.86], [-3.83, -9.19, 51.21], [-2.56, -7.02, 49.23], [-5.08, -7.02, 47.61], [-3.81, -9.19, 45.94], [-6.33, -9.18, 43.98], [-5.06, -7.02, 42.32], [-3.82, -9.19, 39.48], [-2.56, -7.02, 37.83], [-5.08, -7.02, 35.86], [-3.81, -9.19, 34.21], [-6.32, -9.19, 32.54], [-5.08, -7.05, 30.6], [-3.8, -9.19, 28.91], [-5.1, -11.36, 52.86], [-3.83, -13.52, 51.21], [-10.14, -11.35, 49.23], [-5.08, -11.35, 47.61], [-3.81, -13.52, 45.94], [-6.33, -13.52, 43.98], [-5.06, -11.35, 42.32], [-3.82, -13.52, 39.48], [-10.14, -11.35, 37.83], [-5.08, -11.36, 35.86], [-3.81, -13.52, 34.21], [-6.32, -13.52, 32.54], [-5.08, -11.35, 30.61], [-3.8, -13.52, 28.91]], "largest_force_eV_per_A": 0.072}, "notes_on_the_results": {"warnings": ["Spin–orbit coupling may close or invert GeSb₂Te₄'s gap, so its edges may be out by a few tenths of an eV.", "The comparison with measurements had no search of the whole zone, and took every spin–orbit shift from r²SCAN, so it doesn't test how the edges of GeSb₂Te₄ are found here."]}, "run_times": ["structure search with the learned potential PET-MAD and D3 (242 atoms): 442 s on 16 vCPUs (AMD EPYC).", "r²SCAN+rVV10 potentials and edges of a bulk crystal in our DFT code, 2 runs (3 to 7 atoms): 4 to 18 s each on 16 vCPUs (Intel Xeon).", "HSE06 band edges of a bulk crystal in our DFT code, 2 runs (3 to 7 atoms): 8 to 31 s each on 16 vCPUs (AMD EPYC).", "r²SCAN+rVV10 relaxation of a slab in our DFT code, 3 runs (98 to 242 atoms): 93 to 2,609 s each on 16 vCPUs (Intel Xeon).", "r²SCAN+rVV10 single point of a slab in our DFT code (242 atoms): 469 s on 60 vCPUs (Intel Xeon).", "r²SCAN+rVV10 single point of a slab in our DFT code, 2 runs (98 to 144 atoms): 76 to 252 s each on 16 vCPUs (Intel Xeon).", "HSE06 band edges of BaO₂, at listed points and over the zone, in our DFT code (3 atoms): 9 s on 16 vCPUs (AMD EPYC).", "HSE06 band edges of GeSb₂Te₄, at listed points and over the zone, in our DFT code (7 atoms): 35 s on 16 vCPUs (Intel Xeon).", "HSE06 band edges of GeSb₂Te₄ over the zone, without and with spin–orbit coupling, each started from r²SCAN, in our DFT code (7 atoms): 131 s on 16 vCPUs (Intel Xeon)."]}